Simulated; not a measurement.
{"formula": "VAt2", "space_group": "P-3m1", "property": "band gap", "method": {"name": "HSE06, without phonons or spin–orbit coupling, but for the values that name the coupling", "program": "dft", "known_error": "In our tests on 44 magnetic insulators of 3d metals, HSE06 missed the measured gap, mostly an edge of absorption, by 0.7 eV on average, and was usually too wide."}, "notes": ["Whether the gap is direct is judged in the zone of the magnetic cell, which is 4 times as large as the crystal's primitive cell and folds its bands.", "Excitations within a partly filled d shell can absorb light far below this gap.", "That is with the moments along c, and is only an estimate, since a magnet's band edges may be other states in the two methods.", "The remaining notes are on the crystal's structure and ground state.", "Nearly all the compounds of At from which the hull is built are copies of like elements' compounds, so a missing competing phase is likelier than usual.", "Spin–orbit coupling, left out unless a result names it, is strong in At. In our r²SCAN tests it raised four astatides' formation energies by 0.2 eV per At atom, lowered KAtF₄'s by as much, and narrowed the astatides' gaps by up to 0.9 eV.", "r²SCAN+rVV10 can choose the wrong magnetic order, or give one to a crystal that really has none."], "caution": "The crystal's structure or ground state is in some doubt; see the notes after the results.", "values": {"band_gap_eV": 3.37, "gap_type": "indirect", "least_direct_gap_eV": 3.47, "band_gap_with_spin_orbit_eV": 3.1}, "structure": {"cell": {"a": 4.177, "c": 6.929}, "sites": [["V", "1a", 0, 0, 0], ["At", "2d", "1/3", "2/3", 0.2427]], "relaxed_in": "r²SCAN+rVV10", "starting_structure": "a guess, made by putting other elements into another crystal's structure, with its cell estimated from like compounds, by learned potentials and a fit to DFT's volumes"}, "ground_state": {"method": "r²SCAN+rVV10", "program": "dft", "energy_above_hull_meV_per_atom": 0, "band_gap_eV": 1.99, "band_gap_with_spin_orbit_eV": 1.72, "magnetic_order": "antiferromagnetic", "kind_of_order_is_decided_in_this_method": false}, "notes_on_the_results": {"notes": ["The gap with spin–orbit coupling is HSE06's, less the 0.27 eV that the coupling takes from the gap in r²SCAN+rVV10 on this structure.", "The remaining notes are on the crystal's structure and ground state.", "In its magnetic order, a distortion strains the crystal by up to 0.6% and shifts atoms by up to 0.03 Å, which is averaged out in the structure that is given."]}, "run_times": {"this_property": ["HSE06 single point with band energies (12 atoms, 20 k-points, bands at 8 k-points, spin-polarised): 5.3 min on 16 vCPUs (Intel Xeon)."]}}